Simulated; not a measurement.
{"formula": "Zr2Mn5B4", "space_group": "Fmmm", "property": "magnetic ground state among collinear orders", "method": {"name": "r²SCAN", "program": "dft", "known_error": "On metals of V to Ni other than oxides and halides in our tests, it told rightly whether a magnet has a net moment or is an antiferromagnet in 82 of 96, made strong magnets' net moments 14% too large on average, and gave moments to 13 of 22 that have no magnetic order. Its competing phases and elements may have used any of our builds. Put on one zero, their energies agreed within 0.13 meV per atom in nine of ten, but about one magnetic run in fifty ended in another state."}, "notes": ["The moments are spins alone, and a site's is that within a sphere whose radius is about 0.4 of its atom's shortest bond.", "A label such as Mn2 counts that element's sites, in the structure's order.", "Plain r²SCAN's moments in the antiferromagnetic metals that we tested were about right where the measured ones are large, but 1 to 2 μB too high where those are about 2 μB or less. Plain r²SCAN also gives moments, small or large, to many metals that have no magnetic order.", "r²SCAN's large moments on Mn made several metals' volumes over 5% too large in our tests."], "caution": "Some of these results are doubtful; see the notes after them.", "structure": {"cell": {"a": 4.841, "b": 9.208, "c": 11.358}, "sites": [["Zr", "8i", 0, 0, 0.3573], ["Mn", "4a", 0, 0, 0], ["Mn", "8e", 0.25, 0.25, 0], ["Mn", "8f", 0.25, 0.25, 0.25], ["B", "16m", 0, 0.1194, 0.1445]], "relaxed_in": "r²SCAN", "starting_structure": "a guess, made by putting other elements into a known structure and scaling its cell"}, "values": {"magnetic_order": "antiferromagnetic", "kind_of_order_is_decided_in_this_method": true, "net_moment_μB_per_formula_unit": 0.0, "site_moments_μB": {"Mn2": [3.01, -3.01], "Mn3": [1.82, -1.82]}, "list_of_orders": [{"order": "the ground state's order (spins opposed in all of the Mn2–Mn2 pairs at 2.42 Å and all of the Mn2–Mn3 pairs at 2.84 Å)", "energy_meV_per_magnetic_atom": -64}, {"order": "parallel spins", "energy_meV_per_magnetic_atom": 0}, {"order": "spins opposed in all of the Mn2–Mn2 pairs at 2.42 Å, half of the Mn1–Mn2 pairs at 2.60 Å and all of the Mn2–Mn3 pairs at 2.84 Å", "energy_meV_per_magnetic_atom": 35}]}, "ground_state": {"method": "r²SCAN", "program": "dft", "energy_above_hull_meV_per_atom": 226}, "notes_on_the_results": {"notes": ["By their coarse meshes of k-points, the list's energies can be several meV off.", "The crystal's relaxation moved far from the starting structure.", "Spins are opposed in all of the Mn2–Mn2 pairs at 2.42 Å and in all of the Mn3–Mn3 pairs at 2.42 Å. The spins form alternating (112) layers, 1.7 Å apart.", "This is the lowest state found from 29 collinear starts. The list's distances and energies, per magnetic atom, are from rougher runs with fewer k-points, on one structure close to the final one. With the two compared states relaxed and with the full k-points, this state lies 6.0 meV per magnetic atom below parallel spins. The list leaves out further states, from +52 up. The atoms that count as magnetic here are 4/5 of the Mn."]}}